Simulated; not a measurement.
{"material": "Fm-3m VN(100) on Fm-3m CrN(100)", "family": "metals on semiconductors and insulators", "design": {"substrate": "CrN", "film": "VN", "fit": 1}, "method": "One abrupt interface between two stoichiometric slabs in vacuum, at 0 K, with the film strained to the substrate. Indices are on the axes of each space group's standard setting. Each crystal was relaxed beforehand in r²SCAN+rVV10 in VASP. The learned potential PET-MAD ranked its faces and endings, and with D3 chose the arrangement, and but for magnetic metals and some other magnets set the film's thinning and inner displacements and each slab's far face, which DFT holds as they are. r²SCAN+rVV10 in our DFT code (PAW, 480 eV, dipole correction) relaxed up to 6 Å on each side of the interface, and the same atoms of each slab alone, for up to three pairs of endings. The values are those of the pair with the highest work of separation less the cost of its two cuts, which is the potential's less what the bare slabs gain in DFT. VN, which isn't taken to be a magnet, has no spin as a bare slab in those relaxations. Where that lowers it, the joined cell is also started from the lowest slab's spins, in both directions. Each cell's lowest state counts, and those single points give the energies and the levels. Band edges are those of the unstrained bulk crystals in HSE06, plus any spin–orbit shift, lined up by the atoms' potentials in each slab's middle, and followed to the interface along any field there.", "check_against_measurements": {"summary": "The barriers were compared with published measurements on 249 pairs, whatever face was measured and with a pair's two barriers related by its measured gap, and were 0.45 eV off for electrons and 0.53 for holes (root mean square), with the largest misses on wide gaps. Their differences between two substrates under one metal beat predicting none, though for electrons only narrowly without the gaps of over 5 eV, but those between two metals on one substrate didn't: they were 0.44 eV off against 0.38, though 70% of those measured at 0.2 eV or more had the right sign. The works were compared with those of 62 pairs, mostly from liquid drops on ceramics or glass and then raised by 28% (the median by which the solid metals' calculated surface energies exceed their liquids' measured surface tensions), and were 0.76 J/m² too high on average, most of all on nitrides, SiC and diamond, and their differences were worse than predicting none (1.04 against 0.54 J/m²). The dipole is unchecked. Where two metals' barriers were calculated to differ by 0.65 eV or more, the measured difference was typically a third of that, so a ranking of metals is the calculation's, and may not hold in real contacts. The 25 electron barriers that were calculated at 0.6 eV or less, with 1.5 eV or more for holes, were 0.5 eV too low on average. About a fifth of the library was added after this comparison: most of its magnets, ordered alloys and semimetals, every crystal of over 24 atoms, and those with Pr, Nd or a noble gas. Eleven electron barriers with those metals, seven of them Cr's, were then 0.77 eV off, or 0.43 without Cr on BN, which was 2.2 eV too low. Three more were stopped unfinished.", "properties": {"electron barrier": {"bar": "missed, with an error in a change of substrate of 0.63 eV, against a bar of 0.40 and 1.31 for predicting no change", "least_change_taken_as_resolved": "0.65 eV"}, "hole barrier": {"bar": "missed, with an error in a change of substrate of 0.80 eV, against a bar of 0.40 and 1.71 for predicting no change", "least_change_taken_as_resolved": "0.8 eV"}}, "failed": {"a barrier's change between two metals on one substrate": "an error of 0.44 eV, against a bar of 0.40 and 0.38 for predicting no change", "work of separation": "an error in a change of 1.04 J/m², against a bar of 0.45 and 0.54 for predicting no change"}}, "known_limit": "Against measurements of liquid metals on crystals with a gap, this method's works of separation did worse than predicting no change. They are those of ideal, clean faces, and can be many times the measured ones, above all on diamond, SiC and nitrides. Our DFT code often warns that a k-mesh, which is shifted off Γ, lacks the crystal's symmetry. For 107 bulk crystals with that warning, the HSE06 gaps were within 0.1 eV of VASP's. Its effect on the slabs is untested.", "warnings": ["Real CrN has another antiferromagnetic order than this one.", "HSE06 can miss a magnet's gap by over 1 eV. It makes those of iron(III)'s and chromium(III)'s oxides too wide, and those of manganese(II)'s compounds too narrow.", "Nothing tests how far the two crystals would react in time, or whether this interface could be grown. Other faces, endings or oxygen contents can give very different values."], "caution": "Some of these results are doubtful; see the notes after them.", "substrate": {"formula": "CrN", "space_group": "Fm-3m", "lattice_lengths_A": [4.15, 4.15, 4.15], "face": "(100)", "cells_in_the_ending": 1, "outer_planes_before_relaxing": "Cr₂N₂, Cr₂N₂ at 2.1 Å", "on_the_relaxed_bare_face": "each element's outermost atom lies at a depth of 0.0 Å for N and 0.1 Å for Cr", "space_group_note": "The group is that without the spins. The cell was relaxed in a magnetic order of lower symmetry.", "hse06_gap_eV": 1.63, "r2scan_rvv10_gap_without_spin_orbit_coupling_eV": 0.32, "spin_orbit_coupling_included": false, "bare_ionisation_energy_eV": 4.91, "bare_electron_affinity_eV": 3.28}, "film": {"formula": "VN", "space_group": "Fm-3m", "lattice_lengths_A": [4.099, 4.099, 4.099], "face": "(100)", "cells_in_the_ending": 1, "outer_planes_before_relaxing": "VN, VN at 2.0 Å", "on_the_relaxed_bare_face": "each element's outermost atom lies at a depth of 0.0 Å for N and 0.3 Å for V", "note": "The lattice lengths are the unstrained crystal's, and the bare levels the strained film's.", "bare_work_function_eV": null}, "fit": "2 cells of VN(100) on 1 of CrN(100), with [011] along [011], in 17.2 Å² and 68 atoms; the film is strained by +3.0% and −0.5% in the plane and −0.4% along its normal", "values": {"electron_barrier_eV": 0.39, "hole_barrier_eV": 1.24, "work_of_separation_J_per_m2": 4.01, "shortest_distance_across_A": 2.07, "interface_dipole_eV": null}, "standard_errors": {"electron_barrier_eV": 0.2, "hole_barrier_eV": 0.2, "interface_dipole_eV": null}, "definitions": {"electron_barrier_eV": "The substrate's conduction edge less the Fermi level.", "hole_barrier_eV": "The Fermi level less the substrate's valence edge.", "work_of_separation_J_per_m2": "The energy to part the interface into two relaxed slabs, with the film still strained.", "shortest_distance_across_A": "The shortest distance between an atom of the substrate and one of the film.", "interface_dipole_eV": "How far joining raises the film's levels against the substrate's, from where a common vacuum level puts them.", "standard_errors": "Rough allowances for tied endings, a field in a slab, charge in r²SCAN's bands or a semimetal's gap on the k-mesh. They aren't statistical, and leave out the method's own error."}, "search": ["the learned potential PET-MAD, with D3's dispersion, relaxed 32 placings, and has a work of separation of 3.70 J/m² for this one", "CrN ends, before relaxing and in one cell of its face, in Cr₂N₂, Cr₂N₂ at 2.1 Å", "VN ends, before relaxing and in one cell of its face, in VN, VN at 2.0 Å", "the potential has no spin, and was given Al in place of Cr", "in the search, magnetic CrN kept its bulk's structure throughout"], "other_endings": [], "bonding": "shortest distance across 2.07 Å (N–Cr, the film's atom first); contacts within 1.17 times their covalent radii and 0.7 Å of both atoms' shortest: N–Cr 11.6 per nm² at 2.07 Å, V–N 11.6 per nm² at 2.10–2.11 Å", "magnetism": ["bulk CrN is antiferromagnetic, with 2.8 µB on Cr, which came lowest from 3 collinear starts in VASP's r²SCAN before it was relaxed, by 23 meV for each magnetic atom; longer and non-collinear orders weren't tried, and the real crystal's may differ", "in our DFT code, by Hirshfeld's partition and not in VASP's spheres, its magnetic atoms nearest the interface have 2.5 µB on Cr, against 2.6 µB on Cr at the bare face; inside the slab they have 2.6 µB on Cr", "CrN's cells are counted as magnetic ones, and its slab's moments needn't cancel", "in their lowest states, the joined cell has 0.0 µB, and its parts −1.8"], "moments_of_the_structures_atoms_bohr_magnetons": [2.66, 0.02, -2.66, -0.02, 2.54, 0.03, -2.54, -0.03, 2.55, -0.0, -2.55, 0.0, 2.55, -0.0, -2.55, 0.0, 2.55, 0.0, -2.55, -0.0, 2.55, 0.0, -2.55, -0.0, 2.55, 0.0, -2.55, -0.0, 2.55, 0.0, -2.55, -0.0, 2.55, -0.0, -2.55, 0.0, 2.53, -0.0, -2.53, 0.0, 2.49, -0.03, -2.49, 0.03, 1.09, 0.01, 1.21, -0.0, -1.34, 0.02, 1.3, -0.01, 1.26, -0.01, -1.37, 0.02, -1.09, -0.01, -1.21, 0.0, 1.34, -0.02, -1.31, 0.01, -1.26, 0.01, 1.37, -0.02], "structure": {"cell_A": [[2.985, 0.0, 0.0], [0.0, 5.765, 0.0], [0.0, 0.0, 46.08]], "symbols": "Cr N Cr N Cr N Cr N Cr N Cr N Cr N Cr N Cr N Cr N Cr N Cr N Cr N Cr N Cr N Cr N Cr N Cr N Cr N Cr N Cr N Cr N V N V N V N V N V N V N V N V N V N V N V N V N", "substrate_atoms": 44, "positions_from_the_learned_potential_A": [[2.99, 1.84, 6.55], [1.49, 3.28, 6.55], [2.99, 4.72, 6.55], [1.49, 0.4, 6.55], [1.49, 3.38, 8.62], [2.99, 4.83, 8.62], [1.49, 0.5, 8.62], [2.99, 1.94, 8.62], [2.99, 4.93, 10.7], [1.49, 0.61, 10.7], [2.99, 2.05, 10.7], [1.49, 3.49, 10.7], [1.49, 0.71, 12.77], [2.99, 2.15, 12.77], [1.49, 3.59, 12.77], [2.99, 5.03, 12.77], [2.99, 2.26, 14.84], [1.49, 3.7, 14.84], [2.99, 5.14, 14.84], [1.49, 0.82, 14.84], [1.49, 3.8, 16.91], [2.99, 5.24, 16.91], [1.49, 0.92, 16.91], [2.99, 2.36, 16.91], [2.99, 5.35, 18.99], [1.49, 1.02, 18.99], [2.99, 2.47, 18.99], [1.49, 3.91, 18.99], [1.49, 1.13, 21.06], [2.99, 2.57, 21.06], [1.49, 4.01, 21.06], [2.99, 5.45, 21.06], [2.99, 2.67, 23.13], [1.49, 4.12, 23.13], [2.99, 5.56, 23.13], [1.49, 1.23, 23.13], [1.49, 4.22, 25.2], [2.99, 5.66, 25.2], [1.49, 1.34, 25.2], [2.99, 2.78, 25.2], [0.0, 0.0, 27.28], [1.49, 1.44, 27.28], [0.0, 2.88, 27.28], [1.49, 4.32, 27.28], [0.43, 5.76, 39.29], [1.93, 4.32, 39.53], [1.93, 1.43, 37.49], [0.44, 5.75, 37.4], [0.43, 5.75, 35.38], [1.93, 1.43, 35.38], [1.62, 1.46, 33.44], [0.21, 5.76, 33.35], [0.31, 0.0, 31.26], [1.77, 1.43, 31.39], [1.46, 1.4, 29.39], [0.01, 5.76, 29.24], [0.43, 2.87, 39.29], [1.93, 1.43, 39.53], [1.93, 4.31, 37.49], [0.44, 2.87, 37.4], [0.43, 2.87, 35.38], [1.93, 4.31, 35.38], [1.63, 4.28, 33.43], [0.19, 2.87, 33.34], [0.34, 2.86, 31.25], [1.76, 4.32, 31.39], [1.45, 4.34, 29.4], [0.03, 2.87, 29.26]], "relaxed_positions_A": [[2.99, 1.84, 6.55], [1.49, 3.28, 6.55], [2.99, 4.72, 6.55], [1.49, 0.4, 6.55], [1.49, 3.38, 8.62], [2.99, 4.83, 8.62], [1.49, 0.5, 8.62], [2.99, 1.94, 8.62], [2.99, 4.93, 10.7], [1.49, 0.61, 10.7], [2.99, 2.05, 10.7], [1.49, 3.49, 10.7], [1.49, 0.71, 12.77], [2.99, 2.15, 12.77], [1.49, 3.59, 12.77], [2.99, 5.03, 12.77], [2.99, 2.26, 14.84], [1.49, 3.7, 14.84], [2.99, 5.14, 14.84], [1.49, 0.82, 14.84], [1.49, 3.8, 16.91], [2.99, 5.24, 16.91], [1.49, 0.92, 16.91], [2.99, 2.36, 16.91], [2.99, 5.35, 18.99], [1.49, 1.02, 18.99], [2.99, 2.47, 18.99], [1.49, 3.91, 18.99], [1.49, 1.13, 21.06], [2.99, 2.57, 21.06], [1.49, 4.01, 21.06], [2.99, 5.45, 21.06], [2.99, 2.68, 23.12], [1.49, 4.11, 23.12], [2.99, 5.56, 23.12], [1.49, 1.23, 23.12], [1.49, 4.22, 25.19], [2.99, 5.66, 25.2], [1.49, 1.34, 25.19], [2.99, 2.78, 25.2], [0.0, 0.03, 27.25], [1.49, 1.45, 27.25], [0.0, 2.91, 27.25], [1.49, 4.33, 27.25], [0.01, 5.71, 39.41], [1.5, 4.27, 39.65], [1.51, 1.38, 37.61], [0.02, 5.71, 37.52], [0.01, 5.71, 35.5], [1.5, 1.38, 35.5], [1.5, 1.29, 33.39], [0.01, 5.65, 33.45], [0.01, -0.01, 31.43], [1.5, 1.39, 31.39], [1.49, 1.31, 29.35], [0.0, 5.66, 29.32], [0.01, 2.83, 39.41], [1.5, 1.39, 39.65], [1.51, 4.27, 37.61], [0.02, 2.83, 37.52], [0.01, 2.82, 35.5], [1.5, 4.27, 35.5], [1.5, 4.18, 33.39], [0.01, 2.77, 33.45], [0.01, 2.87, 31.43], [1.5, 4.27, 31.39], [1.49, 4.19, 29.35], [0.0, 2.77, 29.32]], "largest_force_eV_per_A": 0.046}, "spins_of_the_non_magnet": ["from the spins that it had in the joined cell, VN's bare slab keeps up to 1.4 µB on V, by Hirshfeld's partition, and 1.8 µB in all, and lies 1.00 J/m² below its state with no spin", "from that slab's spins, the joined cell gains next to nothing"], "notes_on_the_results": {"warnings": ["Alone, the slab of CrN has states deep in its gap, as a face that isn't fully reconstructed does. Its bare levels, the dipole and the work may therefore be far from a real surface's, and so may the line-up where the crystals hardly bond.", "The Fermi level has reached r²SCAN's own conduction band, whose carriers hold it back, so the barriers are less sure. The edges are read just behind the relaxed atoms.", "VN is taken to have no magnetic order, and its bulk was relaxed with no spin, though r²SCAN may give it a moment.", "The atoms weren't relaxed again with those spins, and only a few collinear starts were tried. r²SCAN often favours magnetism too much, and the real crystal may have none.", "These values can't be compared with those of a calculation that gives VN no spin.", "The comparison with measurements was made on an earlier build than these single points, and wasn't repeated on theirs."], "why_null": "Values of bare_work_function_eV and interface_dipole_eV that aren't known to be sound are left out."}, "run_times": ["structure search with the learned potential PET-MAD and D3 (68 atoms): 160 s on 16 vCPUs (AMD EPYC).", "r²SCAN+rVV10 potentials and edges of a bulk crystal in our DFT code (4 atoms): 5 s on 16 vCPUs (AMD EPYC).", "HSE06 band edges of a bulk crystal in our DFT code (4 atoms): 26 s on 16 vCPUs (Intel Xeon).", "r²SCAN+rVV10 relaxation of a slab in our DFT code (68 atoms): 3,694 s on 16 vCPUs (Intel Xeon).", "r²SCAN+rVV10 relaxation of a slab in our DFT code, 3 runs (24 to 68 atoms): 138 to 1,676 s each on 16 vCPUs (Intel Xeon).", "r²SCAN+rVV10 single point of a slab in our DFT code, 3 runs (24 to 68 atoms): 41 to 618 s each on 16 vCPUs (AMD EPYC, Intel Xeon).", "r²SCAN+rVV10 single point of a slab in our DFT code (24 atoms): 45 s on 8 vCPUs (Intel Xeon).", "r²SCAN+rVV10 single point of a slab, with spin, in our DFT code, 3 runs (24 atoms): 207 to 466 s each on 8 vCPUs (AMD EPYC, Intel Xeon).", "r²SCAN+rVV10 single point of a slab, with spin, in our DFT code, 4 runs (44 to 68 atoms): 201 to 1,270 s each on 16 vCPUs (AMD EPYC, Intel Xeon).", "potentials and band edges of a bulk crystal in our DFT code, in r²SCAN+rVV10 (4 atoms): 4 s on 16 vCPUs (Intel Xeon).", "HSE06 band edges of CrN, at listed points and over the zone, in our DFT code (4 atoms): 9 s on 16 vCPUs (AMD EPYC)."]}